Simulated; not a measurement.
{"series": "Single impacts of Ar at 25 eV on bare TiN(100), after adding 8.4 Cl per nm², along the normal", "what_changes": "the aim", "about": "These values are gathered from the members' own records, and the series may have further members that aren't given here. A pair of members is compared in the methods that have both. The methods disagree on it if two put it in opposite orders, each by more than any stated margin, and it's otherwise too close to tell if one is within that margin. Signs are counted likewise. A percentage is null where the mean size is within the margin. Agreement between methods doesn't show that they're right.", "quantities": [{"quantity": "the share of its energy that the projectile takes away, in %", "methods_and_checks": ["Each value is from one trajectory of a neutral atom into a slab at rest, by Born–Oppenheimer dynamics in VASP in the functional that is named. It hasn't been checked against measurements. The periodic cells are small, which can change what leaves and the damage. Such cells were tested against much larger ones with Ar, on a learned potential. Where either cell lost an atom off its top, both lost as many in about 70%. The counts of broken bonds differed by 28% of their mean. Bonds are judged by distance."], "members": [{"member": "a point 0.1 Å from the highest atom, which is Cl", "note": "In r²SCAN: The Ar is reflected, and keeps 1.78 eV (7.1% of its energy). Nothing else leaves within 297 fs. No bond is left broken or new.", "r²SCAN": 7.1}, {"member": "point 1 of an evenly scattered sequence", "note": "In r²SCAN: The Ar is reflected, and keeps 2.54 eV (10.2% of its energy). Nothing else leaves within 257 fs. Once relaxed, atoms of the slab that have moved by over 1 Å: 2 Cl (the deepest began 2.2 Å above the host's top). The furthest move is 2.24 Å. Bonds between its remaining atoms that are broken: 2 Ti–Cl. New ones: 2 Ti–Cl (2.23 to 2.25 Å).", "r²SCAN": 10.2}]}, {"quantity": "the projectile's greatest depth beneath the host's highest atom, in Å", "methods_and_checks": ["Each value is from one trajectory of a neutral atom into a slab at rest, by Born–Oppenheimer dynamics in VASP in the functional that is named. It hasn't been checked against measurements."], "members": [{"member": "a point 0.1 Å from the highest atom, which is Cl", "r²SCAN": -3.29}, {"member": "point 1 of an evenly scattered sequence", "r²SCAN": -0.9}]}, {"quantity": "the greatest kinetic energy of any of the slab's atoms, in eV", "methods_and_checks": ["Each value is from one trajectory of a neutral atom into a slab at rest, by Born–Oppenheimer dynamics in VASP in the functional that is named. It hasn't been checked against measurements."], "members": [{"member": "a point 0.1 Å from the highest atom, which is Cl", "r²SCAN": 14.02}, {"member": "point 1 of an evenly scattered sequence", "r²SCAN": 5.5}]}, {"quantity": "the potential energy at the step with the greatest force on the projectile, in eV", "methods_and_checks": ["Single points in VASP on structures from one r²SCAN trajectory for each member, counted from the slab at rest and the projectile far away. All the methods share those structures, and what an impact leaves is partly chance, so their agreement doesn't make a jump between members a trend. No such energy has been checked against a measurement."], "members": [{"member": "a point 0.1 Å from the highest atom, which is Cl", "r²SCAN": 13.63, "r²SCAN+rVV10": 13.48, "PBEsol": 12.86, "RPBE": 13.85}, {"member": "point 1 of an evenly scattered sequence", "r²SCAN": 12.78, "r²SCAN+rVV10": 12.49, "PBEsol": 11.6, "RPBE": 13.71}], "agreement": {"margin": 0.2, "all methods": {"on_each_member's_sign": {"agree": 2, "disagree": 0}, "on_each_pair's_order": {"agree": 0, "disagree": 0, "too_close_to_tell": 1}}, "r²SCAN+rVV10 against r²SCAN": {"on_each_member's_sign": {"agree": 2, "disagree": 0}, "on_each_pair's_order": {"agree": 1, "disagree": 0}, "mean_difference": -0.22, "mean_absolute_difference_as_percent_of_the_mean_size": 1.7, "mean_absolute_difference_in_changes_between_members_as_percent_of_their_mean_size": 16.5}, "PBEsol against r²SCAN": {"on_each_member's_sign": {"agree": 2, "disagree": 0}, "on_each_pair's_order": {"agree": 1, "disagree": 0}, "mean_difference": -0.975, "mean_absolute_difference_as_percent_of_the_mean_size": 7.4, "mean_absolute_difference_in_changes_between_members_as_percent_of_their_mean_size": 48.2}, "RPBE against r²SCAN": {"on_each_member's_sign": {"agree": 2, "disagree": 0}, "on_each_pair's_order": {"agree": 0, "disagree": 0, "too_close_to_tell": 1}, "mean_difference": 0.575, "mean_absolute_difference_as_percent_of_the_mean_size": 4.4, "mean_absolute_difference_in_changes_between_members_as_percent_of_their_mean_size": 83.5}}}]}